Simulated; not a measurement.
{"material": "Pnma Sb₂Se₃(100) on P-4m2 Ga₂AsP(100) [zincblende (110)]", "family": "junctions of semiconductors and insulators", "design": {"substrate": "Ga2AsP", "film": "Sb2Se3", "fit": 1}, "method": "One abrupt interface between two stoichiometric slabs in vacuum, at 0 K, with the film strained to the substrate. Indices are on the axes of each space group's standard setting. Each crystal was relaxed beforehand in r²SCAN+rVV10 in VASP. The learned potential PET-MAD ranked its faces and endings, and with D3 chose the arrangement, and but for magnetic metals and some other magnets set the film's thinning and inner displacements and each slab's far face, which DFT holds as they are. r²SCAN+rVV10 in our DFT code (PAW, 480 eV, dipole correction) relaxed up to 6 Å on each side of the interface, and the same atoms of each slab alone, for up to three pairs of endings. The values are those of the pair with the highest work of separation less the cost of its two cuts, which is the potential's less what the bare slabs gain in DFT. Band edges are those of the unstrained bulk crystals in HSE06, plus any spin–orbit shift from r²SCAN in VASP, lined up by the atoms' potentials in each slab's middle, and followed to the interface along any field there.", "check_against_measurements": {"summary": "The valence offsets were compared with published measurements on 103 pairs, whatever face was measured, and the conduction offsets on 40, many of them derived from measured gaps. They were 0.91 and 0.93 eV off (root mean square). Half of the valence offsets were within 0.38 eV, but 19 missed by over 1 eV, and the worst by 3.9 eV. Sorted afterwards, those with a face that is said to be made neutral by a partly filled plane, or with a warning of a field, did no better than predicting no change, and those with a gap of over 6 eV were about 1.2 eV off. The work and the dipole are unchecked. About a fifth of the library was added after this comparison: most of its magnets, ordered alloys and semimetals, every crystal of over 24 atoms, and those with Pr, Nd or a noble gas.", "properties": {"valence offset": {"bar": "missed, with a mean error in a change of 0.92 eV, against a bar of 0.35 and 1.76 for predicting no change", "least_change_taken_as_resolved": "0.95 eV"}, "conduction offset": {"bar": "missed, with a mean error in a change of 0.70 eV, against a bar of 0.35 and 1.42 for predicting no change", "least_change_taken_as_resolved": "0.95 eV"}}}, "warnings": ["Under this face, Ga₂AsP's ordered cell has planes with unlike shares of As and P, where a random alloy's are alike. So its bare levels and the values belong to this ordering and ending, and needn't be the alloy's.", "Ga₂AsP is a small ordered cell, which stands for a crystal whose mixed atoms are usually disordered. Its gap and band edges may differ from a random one's by a few tenths of an eV.", "Nothing tests how far the two crystals would react in time, or whether this interface could be grown. Other faces, endings or oxygen contents can give very different values."], "substrate": {"formula": "Ga2AsP", "space_group": "P-4m2", "lattice_lengths_A": [3.912, 3.912, 5.561], "face": "(100)", "cells_in_the_ending": 1, "outer_planes_before_relaxing": "GaP, GaAs at 2.0 Å", "on_the_relaxed_bare_face": "each element's outermost atom lies at a depth of 0.0 Å for P, 0.5 Å for Ga and 2.1 Å for As", "hse06_gap_eV": 1.76, "r2scan_rvv10_gap_without_spin_orbit_coupling_eV": 1.45, "spin_orbit_coupling_included": true, "bare_ionisation_energy_eV": 5.4, "bare_electron_affinity_eV": 3.64}, "film": {"formula": "Sb2Se3", "space_group": "Pnma", "lattice_lengths_A": [11.993, 3.991, 11.636], "face": "(100)", "cells_in_the_ending": 1, "outer_planes_before_relaxing": "Se, SbSe at 0.9 Å, SbSe at 2.0 Å, SbSe at 3.0 Å", "on_the_relaxed_bare_face": "each element's outermost atom lies at a depth of 0.0 Å for Se and 1.0 Å for Sb", "note": "The lattice lengths are the unstrained crystal's, and the bare levels the strained film's.", "hse06_gap_eV": 1.34, "r2scan_rvv10_gap_without_spin_orbit_coupling_eV": 1.12, "spin_orbit_coupling_included": true, "bare_ionisation_energy_eV": 5.47, "bare_electron_affinity_eV": 4.13}, "fit": "1 cell of Sb₂Se₃(100) on 2 of Ga₂AsP(100), with [010] along [010], in 43.5 Å² and 88 atoms; the film is strained by −2.0% and −4.4% in the plane and +4.0% along its normal", "values": {"valence_offset_eV": -0.71, "conduction_offset_eV": -1.13, "work_of_separation_J_per_m2": 0.39, "shortest_distance_across_A": 2.61, "interface_dipole_eV": -0.65, "alignment": "staggered (type II), with the lower conduction edge in Sb₂Se₃ and the higher valence edge in Ga₂AsP"}, "standard_errors": {}, "definitions": {"valence_offset_eV": "The film's valence edge less the substrate's.", "conduction_offset_eV": "The film's conduction edge less the substrate's.", "work_of_separation_J_per_m2": "The energy to part the interface into two relaxed slabs, with the film still strained.", "shortest_distance_across_A": "The shortest distance between an atom of the substrate and one of the film.", "interface_dipole_eV": "How far joining raises the film's levels against the substrate's, from where a common vacuum level puts them."}, "search": ["the learned potential PET-MAD, with D3's dispersion, relaxed 32 placings of 2 pairs of endings, and has a work of separation of 0.40 J/m² for this one", "Ga₂AsP ends, before relaxing and in one cell of its face, in GaP, GaAs at 2.0 Å", "Sb₂Se₃ ends, before relaxing and in one cell of its face, in Se, SbSe at 0.9 Å, SbSe at 2.0 Å, SbSe at 3.0 Å", "Ga₂AsP's indices are on its ordered cell's axes, and its (100) is the (110) face of its parent zincblende"], "other_endings": ["in the same DFT with Ga₂AsP ending in GaAs, GaP at 2.0 Å, which ranks 0.04 J/m² behind: valence offset −0.66 eV, conduction offset −1.08 eV, dipole −0.58 eV and work of separation 0.35 J/m², with a bare ionisation energy of 5.39 eV for Ga₂AsP and Se–Ga nearest across (its joined cell's furthest atom, of Ga, moved 0.64 Å)"], "bonding": "shortest distance across 2.61 Å (Se–Ga, the film's atom first); contacts within 1.17 times their covalent radii and 0.7 Å of both atoms' shortest: Se–Ga 2.3 per nm² at 2.61 Å", "structure": {"cell_A": [[3.912, 0.0, 0.0], [0.0, 11.122, 0.0], [0.0, 0.0, 61.44]], "symbols": "Ga As Ga P Ga As Ga P Ga As Ga P Ga As Ga P Ga As Ga P Ga As Ga P Ga As Ga P Ga As Ga P Ga As Ga P Ga As Ga P Ga As Ga P Ga As Ga P Se Sb Se Se Sb Sb Se Se Sb Se Se Sb Se Se Sb Sb Se Se Sb Se Se Sb Se Se Sb Sb Se Se Sb Se Se Sb Se Se Sb Sb Se Se Sb Se", "substrate_atoms": 48, "positions_from_the_learned_potential_A": [[1.96, 4.55, 7.27], [0.0, 0.17, 6.54], [0.01, 1.43, 8.66], [1.96, 2.78, 8.8], [1.96, 4.15, 10.76], [0.0, 0.04, 10.7], [0.0, 1.44, 12.68], [1.96, 2.78, 12.68], [1.96, 4.12, 14.64], [0.0, 0.0, 14.64], [0.0, 1.44, 16.59], [1.96, 2.78, 16.59], [1.96, 4.12, 18.55], [0.0, 0.0, 18.55], [0.0, 1.44, 20.51], [1.96, 2.78, 20.51], [1.96, 4.12, 22.46], [0.0, 0.0, 22.46], [3.91, 1.44, 24.43], [1.95, 2.79, 24.42], [1.95, 4.1, 26.44], [3.91, 0.0, 26.38], [3.9, 1.57, 28.23], [1.95, 2.86, 28.44], [1.96, 10.11, 7.27], [0.0, 5.73, 6.54], [0.01, 7.0, 8.66], [1.96, 8.34, 8.8], [1.96, 9.71, 10.76], [0.0, 5.6, 10.7], [0.0, 7.0, 12.68], [1.96, 8.34, 12.68], [1.96, 9.68, 14.64], [0.0, 5.56, 14.64], [0.0, 7.0, 16.59], [1.96, 8.34, 16.59], [1.96, 9.68, 18.55], [0.0, 5.56, 18.55], [0.0, 7.0, 20.51], [1.96, 8.34, 20.51], [1.96, 9.68, 22.46], [0.0, 5.56, 22.46], [3.91, 6.99, 24.42], [1.95, 8.34, 24.4], [1.95, 9.7, 26.36], [3.9, 5.53, 26.39], [3.9, 7.38, 27.91], [1.95, 8.53, 28.43], [1.98, 5.75, 54.9], [0.02, 7.4, 53.94], [0.02, 2.68, 54.01], [1.98, 9.41, 52.67], [1.98, 3.97, 52.75], [0.02, 0.4, 51.72], [0.03, 6.35, 51.57], [1.98, 1.89, 50.58], [1.98, 8.24, 50.35], [0.02, 10.06, 49.49], [1.98, 4.51, 48.48], [0.02, 2.74, 47.67], [0.02, 7.36, 47.48], [1.98, 0.82, 46.46], [1.98, 6.01, 46.24], [0.02, 9.75, 45.5], [0.02, 3.81, 45.28], [1.98, 8.39, 44.26], [1.98, 1.9, 44.08], [0.03, 0.14, 43.25], [1.98, 5.68, 42.24], [0.02, 7.45, 41.44], [0.03, 2.84, 41.25], [1.98, 9.37, 40.22], [1.98, 4.18, 39.99], [0.02, 0.44, 39.27], [0.03, 6.38, 39.04], [1.97, 1.8, 38.03], [1.98, 8.29, 37.84], [0.02, 10.06, 37.02], [1.97, 4.36, 35.98], [0.01, 2.49, 35.07], [0.01, 7.26, 35.05], [1.97, 0.82, 33.81], [1.96, 5.76, 33.78], [0.01, 9.31, 33.29], [0.01, 3.84, 32.79], [1.97, 8.34, 31.8], [1.96, 1.93, 31.36], [0.0, 0.26, 30.45]], "relaxed_positions_A": [[1.96, 4.55, 7.27], [0.0, 0.17, 6.54], [0.01, 1.43, 8.66], [1.96, 2.78, 8.8], [1.96, 4.15, 10.76], [0.0, 0.04, 10.7], [0.0, 1.44, 12.68], [1.96, 2.78, 12.68], [1.96, 4.12, 14.64], [0.0, 0.0, 14.64], [0.0, 1.44, 16.59], [1.96, 2.78, 16.59], [1.96, 4.12, 18.55], [0.0, 0.0, 18.55], [0.0, 1.44, 20.51], [1.96, 2.78, 20.51], [1.96, 4.12, 22.46], [0.0, 0.0, 22.46], [3.91, 1.45, 24.42], [1.95, 2.79, 24.44], [1.95, 4.1, 26.44], [3.91, -0.01, 26.37], [3.91, 1.56, 28.19], [1.95, 2.85, 28.44], [1.96, 10.11, 7.27], [0.0, 5.73, 6.54], [0.01, 7.0, 8.66], [1.96, 8.34, 8.8], [1.96, 9.71, 10.76], [0.0, 5.6, 10.7], [0.0, 7.0, 12.68], [1.96, 8.34, 12.68], [1.96, 9.68, 14.64], [0.0, 5.56, 14.64], [0.0, 7.0, 16.59], [1.96, 8.34, 16.59], [1.96, 9.68, 18.55], [0.0, 5.56, 18.55], [0.0, 7.0, 20.51], [1.96, 8.34, 20.51], [1.96, 9.68, 22.46], [0.0, 5.56, 22.46], [3.91, 6.99, 24.41], [1.95, 8.33, 24.41], [1.95, 9.68, 26.36], [3.91, 5.53, 26.4], [3.91, 7.38, 27.92], [1.95, 8.53, 28.44], [1.97, 5.78, 54.91], [0.02, 7.43, 53.94], [0.02, 2.71, 54.01], [1.97, 9.44, 52.67], [1.98, 4.0, 52.76], [0.01, 0.43, 51.72], [0.02, 6.38, 51.57], [1.97, 1.92, 50.58], [1.97, 8.27, 50.35], [0.02, 10.09, 49.49], [1.97, 4.54, 48.49], [0.01, 2.77, 47.67], [0.01, 7.39, 47.48], [1.97, 0.85, 46.47], [1.97, 6.04, 46.24], [0.02, 9.78, 45.5], [0.02, 3.84, 45.28], [1.98, 8.42, 44.26], [1.98, 1.93, 44.08], [0.02, 0.16, 43.26], [1.97, 5.71, 42.25], [0.02, 7.48, 41.44], [0.02, 2.87, 41.25], [1.97, 9.4, 40.22], [1.98, 4.2, 40.0], [0.01, 0.47, 39.27], [0.02, 6.41, 39.04], [1.97, 1.83, 38.03], [1.97, 8.32, 37.84], [0.02, 10.09, 37.03], [1.96, 4.38, 36.0], [0.01, 2.51, 35.07], [0.01, 7.31, 35.08], [1.96, 0.82, 33.84], [1.96, 5.78, 33.81], [0.01, 9.31, 33.27], [0.01, 3.88, 32.81], [1.97, 8.34, 31.78], [1.96, 1.9, 31.35], [0.0, 0.25, 30.45]], "largest_force_eV_per_A": 0.076}, "run_times": ["structure search with the learned potential PET-MAD and D3 (88 atoms): 222 s on 16 vCPUs (AMD EPYC).", "r²SCAN+rVV10 potentials and edges of a bulk crystal in our DFT code, 2 runs (4 to 20 atoms): 7 to 27 s each on 16 vCPUs (AMD EPYC, Intel Xeon).", "HSE06 band edges of a bulk crystal in our DFT code, 2 runs (4 to 20 atoms): 6 to 43 s each on 16 vCPUs (AMD EPYC).", "r²SCAN+rVV10 relaxation of a slab in our DFT code, 5 runs (40 to 88 atoms): 34 to 156 s each on 16 vCPUs (AMD EPYC).", "r²SCAN+rVV10 single point of a slab in our DFT code, 5 runs (40 to 88 atoms): 29 to 142 s each on 16 vCPUs (AMD EPYC, Intel Xeon)."]}